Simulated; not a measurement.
{"formula": "Ca3In2Ge3", "space_group": "Cmcm", "property": "plasma frequency and Fermi velocity", "method": {"name": "r²SCAN", "program": "The DFT code and BoltzTraP2 26.3.1", "known_error": "In our tests on 28 metals, its plasma frequencies missed the measured ones by 13% in the median and were mostly too high, most of all in the magnets Fe and FeSn, at 1.7 and 2.6 times the measured."}, "notes": ["BoltzTraP2 interpolated the bands from 700 irreducible k-points. The sums over the Fermi surface are at 300 K, without spin–orbit coupling. The plasma frequency is Drude's, unscreened. All electrons are taken to have one mean free path λ, which isn't calculated. Correlations that make electrons heavier are left out."], "values": {"plasma_frequency_eV": 1.85, "rms_fermi_velocity_1e5_m_per_s": 3.49, "resistivity_times_mean_free_path_1e-16_ohm_m2": 55.8, "lowest_plasma_frequency_eV": 1.62, "highest_plasma_frequency_eV": 2.13, "resistivity_times_mean_free_path_along_best_axis_1e-16_ohm_m2": 45.2, "resistivity_times_mean_free_path_along_worst_axis_1e-16_ohm_m2": 68.8}, "structure": {"cell": {"a": 4.431, "b": 11.889, "c": 15.048}, "sites": [["Ca", "4c", 0, 0.1647, 0.25], ["Ca", "8f", 0, 0.4429, 0.1156], ["In", "8f", 0, 0.2571, 0.5952], ["Ge", "4c", 0, 0.8768, 0.25], ["Ge", "8f", 0, 0.1129, 0.0508]], "relaxed_in": "r²SCAN", "starting_structure": "a guess, made by putting other elements into a known structure and scaling its cell"}, "ground_state": {"method": "r²SCAN", "program": "dft", "energy_above_hull_meV_per_atom": 92, "magnetic_order": "none"}, "notes_on_the_results": {"notes": ["The plasma frequency is 2.13 eV along b, 1.75 along c and 1.62 along a, with a root mean square of 1.85. On their own k-mesh, these sums have 0.26 states per eV and atom at the Fermi level.", "The resistivity times λ is 45.2 × 10⁻¹⁶ Ω m² along b, 58.6 along c and 68.8 along a, with a harmonic mean of 55.8."]}, "run_times": {"this_property": ["r²SCAN single point with band energies, 7 runs (16 atoms, 180 k-points): from 36 s (bands at 280 k-points) to 2.3 min (bands at 320 k-points) on 16 vCPUs, summing to 9.4 min.", "BoltzTraP2, band interpolation and Boltzmann transport, 4 runs (16 atoms, 8 bands): from 2 s (114 irreducible k-points) to 8 s (700 irreducible k-points) on 4 vCPUs (AMD EPYC), summing to 18 s.", "Together these used 2.5 vCPU-hours."]}}